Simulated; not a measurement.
{"formula": "Sr2Mg4Pt3", "space_group": "P-62m", "property": "orbital make-up of the electronic states", "method": {"name": "r²SCAN, with Löwdin's projections of the states", "program": "our DFT code", "known_error": "In our tests on 61 crystals, our DFT code and VASP agreed within 0.05 eV on a centre and 1 point on a share nine times in ten, but another choice of orbitals often changes a share by 10 to 60% of itself, and typically moves a centre by 0.1 eV, or by 0.3 for an early metal's d and 0.7 for a metal's p."}, "notes": ["Our DFT code projects the states on free atoms' orbitals, made orthogonal by Löwdin's method, and our own script averages over energy, so counts and shares are approximate.", "A shell's centre is the mean energy of the middle 80% of its filled states, over all its element's atoms, and its marks are the means around their 10% and 90% points. Its count includes its share of the bonds, so a formally empty shell has one too.", "Energies are from the Fermi level, and states are counted down to −12 eV. A shell may have gaps between its marks, so its centre is a mean and needn't be a level. Weight in a distant band can pull a mark far out, and the centre too.", "Densities of states are of both spins, and are converged to about 5%, except beside narrow peaks and in dips. Those at the Fermi level are averaged over about 0.1 eV, so beside a steep edge they take in its tail.", "The empty d shell of Sr is projected on for the shares, and not for the counts.", "The d shell of Sr is wide enough to take in part of the neighbours' states, so its weight at the Fermi level can be too high.", "These states are calculated without spin–orbit coupling, which would split Pt 5d."], "caution": "Some of these results are doubtful; see the notes after them.", "structure": {"cell": {"a": 14.67, "c": 4.344}, "sites": [["Sr", "2c", "1/3", "2/3", 0], ["Sr", "3f", 0.4495, 0, 0], ["Sr", "3g", 0.8172, 0, 0.5], ["Mg", "1a", 0, 0, 0], ["Mg", "3g", 0.2786, 0, 0.5], ["Mg", "6j", 0.1777, 0.3726, 0], ["Mg", "6k", 0.1253, 0.6541, 0.5], ["Pt", "3f", 0.1791, 0, 0], ["Pt", "3f", 0.6501, 0, 0], ["Pt", "6k", 0.1691, 0.4829, 0.5]], "relaxed_in": "r²SCAN", "starting_structure": "a guess, made by putting other elements into another crystal's structure, and relaxing or resizing it with learned potentials"}, "values": {"filled_shells": {"Pt 5d": {"electrons_per_atom": 9.6, "centre_eV": -3.07, "lower_mark_eV": -3.7, "upper_mark_eV": -2.5}}, "states_at_the_fermi_level_per_eV_per_atom": 0.32, "mean_states_per_eV_per_atom_in_ranges_from_the_fermi_level": {"−1.5 to 0 eV": 0.31, "−0.3 to 0 eV": 0.31, "0 to 0.3 eV": 0.4, "0 to 1.5 eV": 0.49}, "shares_at_the_fermi_level_percent": {"Sr 4d": 25, "Pt 5d": 12, "the rest": 63}, "states_at_the_fermi_level_per_eV_per_atom_of_its_element": {"Sr 4d": 0.36, "Pt 5d": 0.11}}, "ground_state": {"method": "r²SCAN", "program": "our DFT code", "energy_above_hull_meV_per_atom": 5, "magnetic_order": "none"}, "notes_on_the_results": {"notes": ["Within 1.5 eV of the Fermi level the density of states, per eV and atom and averaged over about 0.1 eV, is highest (0.59) at the upper end of that range. Within 1.5 eV of the Fermi level it is lowest (0.24) at −0.90 eV.", "The rest of the states lies in shells that aren't named, such as most elements' outer s, or in no orbital, as between the atoms. At the Fermi level it is so large that the named shells are a poor description. Most metals' empty p shells aren't projected on, so their neighbours' counts and shares take in part of that weight."]}, "run_times": {"this_property": ["Our DFT code, r²SCAN single point with density of states, 2 runs (36 atoms, 72 k-points, 540-point k-mesh for the density of states): 7.4 to 7.7 min each on 16 vCPUs (Intel Xeon).", "Of these, the runs added for the analysis of the shells (methods run: r²SCAN) used 2.0 vCPU-hours.", "Of these, the runs added for the analysis of the Fermi level (methods run: r²SCAN) used 2.1 vCPU-hours.", "A calculation may also rest on runs that weren't added for it."]}}